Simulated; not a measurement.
{"formula": "LuNb3(PO4)6", "space_group": "R3", "property": "effective masses", "method": {"name": "r²SCAN without spin–orbit coupling or phonons, as the bare bands' conductivity masses, averaged over each edge's carriers at 300 K", "program": "The DFT code and BoltzTraP2 26.3.1"}, "notes": ["A carrier's mass is the harmonic mean over directions.", "The distance to the next band is the least at one k-point, among the states within 0.1 eV of the edge.", "A density-of-states mass gives the effective density of states at 300 K, and can lie under the conductivity mass where a band isn't parabolic.", "r²SCAN puts lutetium's filled 4f level too high, so it may form the valence top here or mix into it, where a real crystal's doesn't.", "Coordinates of k are in the reciprocal axes of the conventional cell.", "The remaining notes are on the crystal's structure and ground state.", "In a wide-gap oxide of Ti, V, Nb, Ta, Mo or W, the gap in r²SCAN is typically 0 to 15% below the measured edge of absorption, by our tests."], "caution": "Some of these results are doubtful; see the notes after them.", "structure": {"cell": {"a": 8.76, "c": 22.382}, "sites": [["Lu", "3a", 0, 0, 0.0002], ["Nb", "3a", 0, 0, 0.221], ["Nb", "3a", 0, 0, 0.5028], ["Nb", "3a", 0, 0, 0.7208], ["P", "9b", 0.0488, 0.3818, 0.7789], ["P", "9b", 0.066, 0.6825, 0.2789], ["O", "9b", 0.0079, 0.1945, 0.4577], ["O", "9b", 0.0277, 0.8361, 0.2719], ["O", "9b", 0.0536, 0.2203, 0.0593], ["O", "9b", 0.0516, 0.2073, 0.7688], ["O", "9b", 0.1573, 0.7242, 0.617], ["O", "9b", 0.1594, 0.4705, 0.8355], ["O", "9b", 0.1678, 0.6884, 0.2225], ["O", "9b", 0.1873, 0.724, 0.3339]], "relaxed_in": "r²SCAN", "starting_structure": "a guess, made by putting other elements into another crystal's structure, and relaxing or resizing it with learned potentials"}, "values": {"electron_mass_mₑ": 7.0, "electron_masses_by_direction_mₑ": {"in the ab plane": 6.6, "along c": 7.9}, "electron_density_of_states_mass_mₑ": 10, "effective_density_of_conduction_states_at_300_K_per_cm3": 8.2e+20, "conduction_bottom_at": "zone-boundary point k = (0, 0, 1.5)", "distance_to_the_next_conduction_band_eV": 0.0, "hole_mass_mₑ": 24, "hole_masses_by_direction_mₑ": {"in the ab plane": 42, "along c": 13}, "hole_density_of_states_mass_mₑ": 19, "effective_density_of_valence_states_at_300_K_per_cm3": 2.1e+21, "valence_top_at": "zone-boundary point k = (0, 0, 1.5)", "distance_to_the_next_valence_band_eV": 0.0}, "ground_state": {"method": "r²SCAN", "program": "dft", "energy_above_hull_meV_per_atom": 0, "magnetic_order": "none"}, "notes_on_the_results": {"notes": ["HSE06 puts the valence top at Γ, so the holes' masses may differ from these."], "on_the_method": {"known_error": "We have no test on bands as narrow as its electrons' and holes', whose masses depend strongly on the functional, and whose real carriers often hop as small polarons."}}, "run_times": {"this_property": ["r²SCAN single point with band energies, 5 runs (34 atoms, 25 k-points): from 9 s (bands at 23 k-points) to 2.6 min (bands at 320 k-points) on 16 vCPUs, summing to 7.1 min.", "BoltzTraP2, band interpolation and Boltzmann transport (34 atoms, 15 bands, 228 irreducible k-points): 7 s on 4 vCPUs (AMD EPYC).", "Together these used 1.9 vCPU-hours."]}}